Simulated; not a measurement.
{"formula": "Y6Ru5Pt", "space_group": "Immm", "property": "electric field gradients and quadrupole couplings", "method": {"name": "r²SCAN", "program": "dft", "known_error": "In our tests on 74 crystals, 83 quadrupole couplings of various elements lay typically 10% from the measured ones, and within 25% four times in five, though small ones can be far off."}, "notes": ["Spin–orbit coupling is left out, which can move the gradients at and beside Pt. In our tests it moved some heavy elements' by next to nothing, and Bi's in Bi₂Se₃ by over half."], "caution": "Some of these results are doubtful; see the notes after them.", "values": {"sites": null}, "structure": {"cell": {"a": 4.818, "b": 6.811, "c": 14.432}, "sites": [["Y", "4g", 0, 0.2454, 0], ["Y", "8l", 0, 0.2524, 0.3315], ["Ru", "2b", 0, 0.5, 0.5], ["Ru", "4i", 0, 0, 0.166], ["Ru", "4j", 0.5, 0, 0.3333], ["Pt", "2c", 0.5, 0.5, 0]], "relaxed_in": "r²SCAN", "starting_structure": "a guess, made by putting other elements into another crystal's structure, and relaxing or resizing it with learned potentials"}, "ground_state": {"method": "r²SCAN", "program": "dft", "energy_above_hull_meV_per_atom": 20, "magnetic_order": "none"}, "notes_on_the_results": {"notes": ["The gradients are for atoms at rest. Vzz is the tensor's principal value of largest size, in 10²¹ V/m², and η its asymmetry. A site's number counts its element's sites in the structure's order. None is given as a value, since a gradient at Pt didn't settle.", "The gradient at Pt didn't settle, since its Vzz of about −0.30 changes by 0.15 on a coarser mesh of k-points.", "Vzz at other sites: Y1 −0.61, Y2 +0.27, Ru1 +4.63, Ru2 +0.11, Ru3 −2.43. Vzz at Ru2 is unsure, since it changes much with the k-points.", "At another element's site that isn't called unsure, a coarser mesh of k-points may change the gradient by up to a quarter, or by 0.04 × 10²¹ V/m² where it is small."]}, "run_times": {"this_property": ["r²SCAN single point with electric field gradients, 2 runs (12 atoms, 800 eV cutoff): 25 s (432 k-points) and 61 s (960 k-points) on 16 vCPUs (Intel Xeon)."]}}